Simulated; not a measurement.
{"series": "Single impacts of Xe on bare Si(100), with buckled dimers (p(2×2)), along the normal, aimed at point 1 of an evenly scattered sequence", "what_changes": "the impact's energy", "about": "These values are gathered from the members' own records, and the series may have further members that aren't given here. A pair of members is compared in the methods that have both. The methods disagree on it if two put it in opposite orders, each by more than any stated margin, and it's otherwise too close to tell if one is within that margin. Signs are counted likewise. A percentage is null where the mean size is within the margin. Agreement between methods doesn't show that they're right.", "quantities": [{"quantity": "the projectile's greatest depth beneath the host's highest atom, in Å", "methods_and_checks": ["Each value is from one trajectory of a neutral atom into a slab at rest, by Born–Oppenheimer dynamics in VASP in the functional that is named. It hasn't been checked against measurements."], "members": [{"member": "25 eV", "note": "Its own record lists a doubt.", "r²SCAN": 2.75}, {"member": "50 eV", "note": "Its own record lists a doubt.", "r²SCAN": 5.56}]}, {"quantity": "the greatest kinetic energy of any of the slab's atoms, in eV", "methods_and_checks": ["Each value is from one trajectory of a neutral atom into a slab at rest, by Born–Oppenheimer dynamics in VASP in the functional that is named. It hasn't been checked against measurements."], "members": [{"member": "25 eV", "note": "Its own record lists a doubt.", "r²SCAN": 2.71}, {"member": "50 eV", "note": "Its own record lists a doubt.", "r²SCAN": 9.09}]}, {"quantity": "the potential energy at the step with the greatest force on the projectile, in eV", "methods_and_checks": ["Single points in VASP on structures from one r²SCAN trajectory for each member, counted from the slab at rest and the projectile far away. All the methods share those structures, and what an impact leaves is partly chance, so their agreement doesn't make a jump between members a trend. No such energy has been checked against a measurement."], "members": [{"member": "25 eV", "note": "Its own record lists a doubt.", "r²SCAN": 6.42, "r²SCAN+rVV10": 6.14, "PBEsol": 5.47, "RPBE": 6.84}, {"member": "50 eV", "note": "Its own record lists a doubt.", "r²SCAN": 10.98, "r²SCAN+rVV10": 10.7, "PBEsol": 9.8, "RPBE": 11.39}], "agreement": {"margin": 0.2, "all methods": {"on_each_member's_sign": {"agree": 2, "disagree": 0}, "on_each_pair's_order": {"agree": 1, "disagree": 0}}, "r²SCAN+rVV10 against r²SCAN": {"on_each_member's_sign": {"agree": 2, "disagree": 0}, "on_each_pair's_order": {"agree": 1, "disagree": 0}, "mean_difference": -0.28, "mean_absolute_difference_as_percent_of_the_mean_size": 3.2, "mean_absolute_difference_in_changes_between_members_as_percent_of_their_mean_size": 0.0}, "PBEsol against r²SCAN": {"on_each_member's_sign": {"agree": 2, "disagree": 0}, "on_each_pair's_order": {"agree": 1, "disagree": 0}, "mean_difference": -1.06, "mean_absolute_difference_as_percent_of_the_mean_size": 12.2, "mean_absolute_difference_in_changes_between_members_as_percent_of_their_mean_size": 5.0}, "RPBE against r²SCAN": {"on_each_member's_sign": {"agree": 2, "disagree": 0}, "on_each_pair's_order": {"agree": 1, "disagree": 0}, "mean_difference": 0.415, "mean_absolute_difference_as_percent_of_the_mean_size": 4.8, "mean_absolute_difference_in_changes_between_members_as_percent_of_their_mean_size": 0.2}}}, {"quantity": "the lasting energy of the relaxed slab and of all that left it, in eV", "methods_and_checks": ["Single points in VASP on structures from one r²SCAN trajectory for each member, counted from the slab at rest and the projectile far away. All the methods share those structures, and what an impact leaves is partly chance, so their agreement doesn't make a jump between members a trend. No such energy has been checked against a measurement. The periodic cells are small, which can change what leaves and the damage. Such cells were tested against much larger ones with Ar, on a learned potential. Where either cell lost an atom off its top, both lost as many in about 70%. The counts of broken bonds differed by 28% of their mean. Bonds are judged by distance."], "members": [{"member": "25 eV", "note": "One k-point couples the damage to its periodic images, so each method's value includes +0.98 eV, by which a shifted 2×2 mesh changes r²SCAN's on the same structures. Its own record lists a doubt.", "r²SCAN": 5.18, "r²SCAN+rVV10": 5.19, "PBEsol": 4.33, "RPBE": 4.88}, {"member": "50 eV", "note": "One k-point couples the damage to its periodic images, so each method's value includes +1.64 eV, by which a shifted 2×2 mesh changes r²SCAN's on the same structures. Its own record lists a doubt.", "r²SCAN": 10.0, "r²SCAN+rVV10": 9.78, "PBEsol": 7.75, "RPBE": 9.12}], "agreement": {"margin": 0.3, "all methods": {"on_each_member's_sign": {"agree": 2, "disagree": 0}, "on_each_pair's_order": {"agree": 1, "disagree": 0}}, "r²SCAN+rVV10 against r²SCAN": {"on_each_member's_sign": {"agree": 2, "disagree": 0}, "on_each_pair's_order": {"agree": 1, "disagree": 0}, "mean_difference": -0.105, "mean_absolute_difference_as_percent_of_the_mean_size": 1.5, "mean_absolute_difference_in_changes_between_members_as_percent_of_their_mean_size": 4.8}, "PBEsol against r²SCAN": {"on_each_member's_sign": {"agree": 2, "disagree": 0}, "on_each_pair's_order": {"agree": 1, "disagree": 0}, "mean_difference": -1.55, "mean_absolute_difference_as_percent_of_the_mean_size": 20.4, "mean_absolute_difference_in_changes_between_members_as_percent_of_their_mean_size": 29.0}, "RPBE against r²SCAN": {"on_each_member's_sign": {"agree": 2, "disagree": 0}, "on_each_pair's_order": {"agree": 1, "disagree": 0}, "mean_difference": -0.59, "mean_absolute_difference_as_percent_of_the_mean_size": 7.8, "mean_absolute_difference_in_changes_between_members_as_percent_of_their_mean_size": 12.0}}}]}